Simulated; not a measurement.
{"formula": "Ba2YPaO6", "space_group": "C2/m", "property": "effective masses", "method": {"name": "r²SCAN without spin–orbit coupling or phonons, as the bare bands' conductivity masses, averaged over each edge's carriers at 300 K", "program": "The DFT code and BoltzTraP2 26.3.1"}, "notes": ["A carrier's mass is the harmonic mean over directions.", "The distance to the next band is the least at one k-point, among the states within 0.1 eV of the edge.", "A density-of-states mass gives the effective density of states at 300 K, and can lie under the conductivity mass where a band isn't parabolic.", "Values are capped at 50 mₑ. A heavier mass is only rough, and the interpolation's noise can make it far too light.", "In reality an actinide's 5f bands are much changed by spin–orbit coupling and by correlation, which are left out, so the figures for any edge that is made of them are only a rough guide.", "Coordinates of k are in the reciprocal axes of the conventional cell.", "The remaining notes are on the crystal's structure and ground state.", "Few compounds of Pa have been made, so a missing competing phase is likelier than usual.", "Where empty 5f levels set the gap, that in r²SCAN can be far narrower than a hybrid functional's, and we haven't tested it against measurement.", "With spin–orbit coupling a gap in r²SCAN is usually too narrow, so it needn't be nearer the real one than the gap without."], "caution": "Some of these results are doubtful; see the notes after them.", "values": {"electron_mass_mₑ": "over 50", "electron_masses_by_direction_mₑ": {"along c": "over 50", "along b": "over 50", "normal to the bc plane": "over 50"}, "electron_density_of_states_mass_mₑ": 37, "effective_density_of_conduction_states_at_300_K_per_cm3": 5.6e+21, "conduction_bottom_at": "zone-boundary point k = (1, 0, −0.5)", "distance_to_the_next_conduction_band_eV": 0.45, "hole_mass_mₑ": 1.6, "hole_masses_by_direction_mₑ": {"at 7° from the normal to the bc plane": 0.95, "at 7° from c": 2.5, "along b": 2.6}, "hole_density_of_states_mass_mₑ": 4.7, "effective_density_of_valence_states_at_300_K_per_cm3": 2.6e+20, "valence_top_at": "zone-boundary point k = (1, 0, 0)", "distance_to_the_next_valence_band_eV": 0.01}, "structure": {"cell": {"a": 10.702, "b": 6.177, "c": 6.225, "beta": 125.59}, "sites": [["Ba", "4i", 0.2502, 0, 0.7423], ["Y", "2a", 0, 0, 0], ["Pa", "2d", 0, 0.5, 0.5], ["O", "4i", 0.2553, 0, 0.1783], ["O", "8j", 0.0424, 0.2544, 0.2972]], "relaxed_in": "r²SCAN", "starting_structure": "a guess, made by putting other elements into another crystal's structure, and relaxing or resizing it with learned potentials"}, "ground_state": {"method": "r²SCAN", "program": "dft", "energy_above_hull_meV_per_atom": 0, "magnetic_order": "none"}, "notes_on_the_results": {"notes": ["Electrons, whose edge lies at the zone-boundary point k = (1, 0, −0.5): 88 mₑ along c, 350 along b and 360 normal to the bc plane, with a harmonic mean of 180. Their density-of-states mass, with all bands and valleys, is 36.8 mₑ. At the edge's own wavevector, the next band lies 0.47 eV higher. Among the states within 0.1 eV of the edge, that vertical distance falls to about 0.45 eV.", "HSE06 puts the conduction bottom at zone-boundary point k = (0, 0, 0.5), so the electrons' masses may differ from these."], "on_the_method": {"known_error": "We have no test on bands as narrow as its electrons', whose masses depend strongly on the functional, and whose real carriers often hop as small polarons."}}, "run_times": {"this_property": ["r²SCAN single point with band energies (10 atoms, 60 k-points, bands at 88 k-points): 14 s on 4 vCPUs (Intel Xeon).", "r²SCAN single point with band energies, 4 runs (10 atoms, 60 k-points): from 9 s (bands at 262 k-points) to 19 s (bands at 304 k-points) on 16 vCPUs, summing to 57 s.", "BoltzTraP2, band interpolation and Boltzmann transport (10 atoms, 6 bands, 614 irreducible k-points): 7 s on 4 vCPUs (AMD EPYC).", "Together these used 17 vCPU-minutes."]}}